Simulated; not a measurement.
{"property": "segregation of a dopant, solute or vacancy to a planar fault", "host": "Nb", "host_structure": "bcc", "fault": "top of the slip by 1/2[1 -1 1] on (1 1 0)", "guest": "Ca on a site of Nb", "series": ["Guests on sites of Nb at the top of the slip by 1/2[1 -1 1] on (1 1 0) in bcc Nb"], "definition": "A segregation energy is that of the cell with the guest at a site, less that with it at the reference, 10.6 Å from the fault's middle. A negative one means that the fault binds the guest. The crystal has slipped by 0.50 of the vector, where its energy is highest, so a negative one lowers the barrier to slip.", "method": "r²SCAN, with plane waves and PAW, in a fixed periodic cell of 108 sites, in which the faults lie 21 Å apart and the guest 9.3 Å from its images. The learned potential PET-MAD, which knows no charge, relaxed 15 starts, with the guest or its neighbours pushed off each site. r²SCAN relaxed every atom, from each ideal site, keeping each start's symmetry, with each atomic plane's centre held sideways. The plane waves faded out smoothly about a cutoff of 330 eV, with Gaussian smearing of 0.2 eV, and energies are taken to zero width. It was relaxed on 4×3×1 k-points, and its energy is on 7×6×2 (generalised). The DFT code's search for lower electronic states ran on each final structure, on the coarser mesh, and included magnetic ones. PBEsol and RPBE repeated the main sites as single points on r²SCAN's structures, at 300 and 300 eV. The structures were scaled by 0.991 for PBEsol and 1.008 for RPBE, which brings the pure host to that functional's own volume. There is no spin–orbit coupling, and no vibration or temperature. Neighbours are listed out to 3.49 Å, or to 1.22 times the nearest one's distance if that is more.", "known_errors": "These segregation energies haven't been checked against measurements. Wider or longer cells, or denser k-meshes, moved the energies of ten substitutional solutes in nonmagnetic elemental metals by 0.005 eV (5%) on average, and at most by 0.02. Larger cells weren't tried in compounds. A search with three times the starts and no symmetry changed one of 13 cases drawn at random, none of them an interstitial, by over 0.01 eV. That was Ni in TiN, by 0.06, which can leave its site in several directions. A metal's expansion is an estimate, corrected by the finer mesh's stress and a guessed stiffness, and can differ by 0.05 Å from its relaxed structure's.", "segregation_energy_on_the_site_nearest_the_fault's_middle_eV": {"r2SCAN": -0.554, "PBEsol": -0.551, "RPBE": -0.51}, "agreement": "The methods agree on the sign. They span 0.044, or 8% of their mean size.", "sites": [{"height_ang": -1.25, "segregation_energy_eV": {"r2SCAN": -0.554, "PBEsol": -0.551, "RPBE": -0.51}, "r2SCAN": {"without_the_guest": {"neighbours_ang": "4 Nb at 2.861, 2 Nb at 2.868, 2 Nb at 2.882, 2 Nb at 3.304, 2 Nb at 3.310", "bader_charge_e": -0.02}, "neighbours_ang": "2 Nb at 2.942, 1 Nb at 2.990, 1 Nb at 3.000, 1 Nb at 3.024, 1 Nb at 3.033, 1 Nb at 3.051, 1 Nb at 3.083, 1 Nb at 3.295, 1 Nb at 3.326, 1 Nb at 3.404, 1 Nb at 3.426", "move_off_the_site_ang": 0.12, "bader_charge_e": 1.09, "segregation_on_the_coarser_mesh_eV": -0.552}}, {"height_ang": -3.6, "segregation_energy_eV": {"r2SCAN": 0.018, "PBEsol": 0.009, "RPBE": 0.031}, "r2SCAN": {"without_the_guest": {"neighbours_ang": "2 Nb at 2.846, 4 Nb at 2.861, 2 Nb at 2.868, 2 Nb at 3.291, 2 Nb at 3.304, 2 Nb at 3.310", "bader_charge_e": 0.02}, "neighbours_ang": "1 Nb at 2.971, 3 Nb at 2.982, 2 Nb at 2.993, 2 Nb at 2.998, 1 Nb at 3.307, 1 Nb at 3.319, 2 Nb at 3.327, 2 Nb at 3.351", "move_off_the_site_ang": 0.01, "bader_charge_e": 1.08, "segregation_on_the_coarser_mesh_eV": 0.021}}, {"height_ang": -5.91, "segregation_energy_eV": {"r2SCAN": 0.096}, "r2SCAN": {"without_the_guest": {"neighbours_ang": "2 Nb at 2.846, 6 Nb at 2.862, 2 Nb at 3.291, 4 Nb at 3.305", "bader_charge_e": 0.01}, "neighbours_ang": "3 Nb at 2.988, 3 Nb at 2.995, 2 Nb at 3.001, 2 Nb at 3.324, 1 Nb at 3.329, 1 Nb at 3.340, 2 Nb at 3.360", "move_off_the_site_ang": 0.05, "bader_charge_e": 1.08, "segregation_on_the_coarser_mesh_eV": 0.1}}, {"height_ang": -8.25, "segregation_energy_eV": {"r2SCAN": -0.013}, "r2SCAN": {"without_the_guest": {"neighbours_ang": "8 Nb at 2.862, 6 Nb at 3.305", "bader_charge_e": 0.0}, "neighbours_ang": "4 Nb at 2.998, 2 Nb at 3.006, 2 Nb at 3.010, 2 Nb at 3.330, 2 Nb at 3.346, 2 Nb at 3.355", "move_off_the_site_ang": 0.0, "bader_charge_e": 1.09, "segregation_on_the_coarser_mesh_eV": -0.009}}, {"height_ang": -10.59, "role": "the reference", "stands_at_eV": 0.0, "r2SCAN": {"without_the_guest": {"neighbours_ang": "8 Nb at 2.861, 6 Nb at 3.304", "bader_charge_e": 0.0}, "neighbours_ang": "6 Nb at 3.002, 2 Nb at 3.006, 2 Nb at 3.329, 4 Nb at 3.345", "move_off_the_site_ang": 0.0, "bader_charge_e": 1.09}}], "change_in_the_fault's_energy_for_each_percent_of_those_sites_mJ_per_m2": {"about": "It's an estimate for dilute guests spread at random, with no segregation. One part sums the energies on the 6 atomic planes of Nb nearest the fault, and is uncertain by about 1.6, from the reference alone. The other is from the fault's own stress, as each per cent changes the lattice by +0.176%, taken as alike along all axes.", "r2SCAN": -15.0, "its_parts": {"from_the_sites": -18.3, "from_the_lattice": 3.3}}, "relaxation_volume_at_the_reference_from_the_cell's_pressure_r2SCAN_ang3": 9.6, "clean_fault_r2SCAN": {"energy_mJ_per_m2": 670, "expansion_along_the_normal_ang": 0.15, "volume_for_each_site_ang3": 18.16}, "perfect_crystal_r2SCAN": {"space_group": "Im-3m (229)", "unstrained_cell_to_which_the_indices_refer": {"a_ang": 3.304, "b_ang": 3.304, "c_ang": 3.304, "alpha": 90.0, "beta": 90.0, "gamma": 90.0}, "bulk_modulus_at_fixed_shape_and_sites_GPa": 174}, "structures_r2SCAN": {"about": "The atoms are those nearest the guest, in Å from it, with z along the fault's normal.", "cell_ang": [[7.629, -5.395, 0.0], [1.907, 10.79, 0.0], [-1.431, 0.0, 21.181]], "at_a_height_of_-1.25_ang": ["Ca 0.000 0.000 0.000", "Nb -1.525 -0.019 2.514", "Nb 1.511 0.099 2.523", "Nb 2.988 -0.003 -0.100", "Nb -2.997 0.082 -0.087", "Nb -0.999 -1.324 -2.529", "Nb 0.979 1.378 -2.519", "Nb 0.927 -2.904 -0.132", "Nb -0.957 2.929 -0.114", "Nb -1.952 -2.651 -0.141", "Nb 1.930 2.705 -0.139", "Nb 1.914 -1.348 -2.472", "Nb -1.933 1.400 -2.458", "Nb -0.531 -2.667 2.417", "Nb 0.509 2.734 2.418", "Nb 2.328 -2.578 2.393", "Nb -2.364 2.627 2.400", "Nb 3.801 -2.658 -0.105", "Nb -0.015 -4.017 -2.476", "Nb -0.004 4.064 -2.467", "Nb -3.834 -1.301 -2.503", "Nb 3.814 1.358 -2.506", "Nb -0.009 0.027 -4.782", "Nb -3.369 -2.717 2.385", "Nb 3.367 2.760 2.380", "Nb 0.468 -1.308 4.775", "Nb -4.353 0.056 2.411", "Nb -0.495 1.367 4.777"], "at_the_reference": ["Ca 0.000 0.000 0.000", "Nb 3.000 -0.003 -0.003", "Nb -3.000 0.003 0.003", "Nb -0.983 2.836 -0.003", "Nb 0.983 -2.836 0.003", "Nb 1.003 1.397 -2.462", "Nb -1.003 -1.397 2.462", "Nb 1.002 1.401 2.463", "Nb -1.002 -1.401 -2.463", "Nb 1.929 2.714 -0.004", "Nb -1.929 -2.714 0.004", "Nb -1.918 1.367 2.374", "Nb -1.918 1.365 -2.377", "Nb 1.918 -1.365 2.377", "Nb 1.918 -1.367 -2.374", "Nb 3.815 -2.697 0.000", "Nb 3.815 1.337 2.357", "Nb -3.815 -1.337 -2.357", "Nb 0.001 4.048 2.354", "Nb -0.001 -4.048 -2.354", "Nb -0.001 4.046 -2.360", "Nb 0.001 -4.046 2.360", "Nb 3.819 1.340 -2.361", "Nb -3.819 -1.340 2.361", "Nb 0.004 -0.002 -4.711", "Nb -0.004 0.002 4.711"]}, "run_times": ["r²SCAN relaxation of the perfect crystal, in the DFT code (1 atoms): 10 s on 8 vCPUs (AMD EPYC).", "r²SCAN single points of the perfect crystal, in the DFT code (9 atoms): 92 s on 8 vCPUs (AMD EPYC).", "r²SCAN relaxations and single points along a slip, in the DFT code (9 atoms): 544 s on 16 vCPUs (AMD EPYC).", "a search of a guest's sites and forms on the learned potential PET-MAD (108 atoms): 35 s on 16 vCPUs (AMD EPYC).", "r²SCAN runs of the wide cell without a guest, in the DFT code, 2 runs (108 atoms): 315 to 439 s each on 16 vCPUs (AMD EPYC, Intel Xeon).", "r²SCAN relaxation and single point of a guest at one site, in the DFT code, 5 runs (108 atoms): 1,495 to 5,656 s each on 16 vCPUs (AMD EPYC 9755, Intel Xeon, Intel Xeon Platinum 8488C).", "PBEsol search for the perfect crystal's volume, in the DFT code (1 atoms): 4 s on 8 vCPUs (AMD EPYC).", "PBEsol single points on r²SCAN's structures, in the DFT code, 3 runs (108 atoms): 644 to 1,298 s each on 16 vCPUs (AMD EPYC 9755, Intel Xeon).", "RPBE search for the perfect crystal's volume, in the DFT code (1 atoms): 4 s on 8 vCPUs (AMD EPYC).", "RPBE single points on r²SCAN's structures, in the DFT code, 3 runs (108 atoms): 769 to 2,054 s each on 16 vCPUs (AMD EPYC, Intel Xeon)."]}